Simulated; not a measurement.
{"title": "Diffusion of Fe through HfC, as an interstitial", "series": ["Fe in conducting carbides, between the sites", "Guests in HfC, between the sites"], "method": "Plane-wave PAW DFT in our DFT code, in a neutral periodic cell of the ideal crystal, of fixed size, at 0 K, with no zero-point energy or spin–orbit coupling. The learned potential PET-OMat-S 1.0 proposed starting structures, and gives none of the values. r²SCAN relaxed them with quicker settings: a 2×2×2 k-mesh, a smearing of 0.2 eV, coarser grids, larger cores for a host's late metals, and plane waves that fade out around 390 eV. r²SCAN's energies are single points at those structures, on a 5×5×5 mesh (interpolated from a coarser one) with that cutoff at 510 eV and a search for lower electronic and magnetic states, and are extrapolated from a smearing of 0.1 eV to none. PBEsol, RPBE and optB86b-vdW gave single points on the coarse mesh, with spin only where r²SCAN has moments and with those structures stretched to each one's own lattice, and take r²SCAN's correction for the mesh.", "search": "The potential found 5 forms and tried 17 paths between them. r²SCAN then made 9 relaxations, screened the saddles that could matter by single points, and made 1 climbing-image elastic band, from bent starts. No saddle's vibrations were calculated. The search lets the guest push out a host atom that stays near, but adds no other defect to the ideal crystal. This is diffusion through the perfect lattice, while in a real film grain boundaries are often much faster.", "definitions": "The migration barrier is the highest saddle of the lowest path found on which the guest can travel without end, over the defect's lowest form. The highest saddle over the guest's own element is the solution energy plus the barrier. The guest comes from body-centred cubic Fe, whose atoms' moments, in μB, are 2.6 in r²SCAN, 2.1 in PBEsol, 2.2 in RPBE and 2.1 in optB86b-vdW. The host's formation energy takes its carbon from diamond. A relaxation volume is by how much the defect would swell a free crystal, and directions are on the conventional cell's three axes.", "known_errors": "Interstitials' barriers in compounds haven't been checked against measurements. In tests, a final mesh 1.6 times as dense moved 9 barriers by 0.01 eV on average (0.4% of their size, and 0.03 eV at most), and 21 vacancies' formation energies by 0.03 eV on average (1.4% of their size, and 0.13 eV at most). Cells of twice the size moved 14 barriers by 0.09 eV on average (3.0% of their size, and 0.39 eV at most), and 12 vacancies' formation energies by 0.07 eV on average (2.3% of their size, and 0.29 eV at most). VASP in our DFT code's place moved 7 barriers by 0.01 eV on average (0.3% of their size, and 0.02 eV at most), and 4 vacancies' formation energies by 0.01 eV on average (0.3% of their size, and 0.02 eV at most). The search can miss a lower path or form. Of 53 routes that a test searched again, twice as hard and with other potentials, 4 ended with a saddle or a resting form over 0.1 eV lower, and 2 with one that much higher, by up to 23% of the barrier. ", "host": {"name": "HfC", "structure": "rock salt", "space_group": "Fm-3m (225)", "r²SCAN lattice constants, Å": [4.641, 4.641, 4.641], "r²SCAN bulk modulus, GPa": 245, "supercell": "128 sites, at least 13.13 Å from their images", "formation energy, eV per atom": {"r²SCAN": -1.14, "PBEsol": -1.0, "RPBE": -0.97, "optB86b-vdW": -1.05}, "r²SCAN mean Bader charges, e": {"Hf": 2.07, "C": -2.07}, "r²SCAN chemical potentials, in eV from the pure elements'": {"Hf-rich (where C vacancies cost nothing)": {"Hf": -0.84, "C": -1.44}, "C-rich": {"Hf": -2.28, "C": 0.0}}}, "values": {"migration barrier, eV": {"r²SCAN": 1.29, "PBEsol": 0.99, "RPBE": 1.09, "optB86b-vdW": 0.97}, "solution energy, eV": {"r²SCAN": 6.23, "PBEsol": 6.12, "RPBE": 5.95, "optB86b-vdW": 6.13}, "highest saddle over the guest's own element, eV": {"r²SCAN": 7.52, "PBEsol": 7.12, "RPBE": 7.04, "optB86b-vdW": 7.1}, "directions": "That barrier is for travel in all three dimensions.", "agreement": "r²SCAN, PBEsol, RPBE and optB86b-vdW put the migration barrier from 0.97 to 1.29 eV, a spread of 25% of r²SCAN's value."}, "rates": {"about": "Each is log₁₀ of a rate in s⁻¹, as ν exp(−E/kT) with that functional's energy. ν is 4.6 THz, the frequency in a sine-shaped well of the limiting hop's r²SCAN height, length and mass. That leaves out the entropy and the number of equivalent hops, which can add two or more decades, and an error of 0.1 eV is 0.75 decades at 400 °C.", "one interstitial's passages over the highest saddle": {"100 °C": {"r²SCAN": -4.7, "PBEsol": -0.8, "RPBE": -2.1, "optB86b-vdW": -0.4}, "400 °C": {"r²SCAN": 3.0, "PBEsol": 5.2, "RPBE": 4.5, "optB86b-vdW": 5.4}, "800 °C": {"r²SCAN": 6.6, "PBEsol": 8.0, "RPBE": 7.5, "optB86b-vdW": 8.1}}}, "the lowest form, in r²SCAN": {"form": "The guest lies off the sites, 2.0 Å from the nearest.", "guest's nearest atoms' distances, Å": {"C": [1.96, 1.96, 1.96, 1.97], "Hf": [2.34, 2.34, 2.34, 2.34]}, "guest's Bader charge, e": 0.43, "guest's Bader volume, Å³": 8.3, "guest's moment, μB": 2.07, "relaxation volume, Å³": 17.5, "atoms around the guest (x y z from it, Å)": "C 1.13 1.13 -1.14; C 1.13 -1.14 1.13; C -1.14 1.13 1.13; C -1.14 -1.14 -1.14; Hf 1.34 -1.35 -1.35; Hf -1.35 -1.35 1.34; Hf -1.35 1.34 -1.35; Hf 1.35 1.35 1.35"}, "the highest saddle, in r²SCAN": {"on a hop in which": "the guest moves 2.32 Å", "guest's nearest atoms' distances, Å": {"C": [1.83, 1.84], "Hf": [2.16, 2.16]}, "guest's Bader charge, e": 0.2, "guest's Bader volume, Å³": 9.8, "guest's moment, μB": 1.99, "relaxation volume, Å³": 18.4, "guest's moment in the other methods, μB": {"PBEsol": 0.73, "RPBE": 1.3, "optB86b-vdW": 0.9}, "atoms around the guest (x y z from it, Å)": "C -1.30 0.00 1.30; C 1.30 0.00 -1.30; Hf -1.53 0.01 -1.53; Hf 1.53 -0.01 1.53; C -1.19 -2.27 -1.19; C 1.19 2.27 1.19; Hf -1.17 2.29 1.17; Hf -1.17 -2.29 1.17; Hf 1.17 2.29 -1.17; Hf 1.17 -2.29 -1.17; C -1.20 2.29 -1.20; C 1.20 -2.29 1.20"}, "path": {"about": "Energies here are r²SCAN's with the quicker settings, over form A, which is the lowest with the final ones. These hops can be repeated without end, and each round advances the guest by 2.32 Å along [0 1 0] on average.", "forms": {"A": {"energy, eV": 0.0, "form": "The guest lies off the sites, 2.0 Å from the nearest."}}, "hops": [{"from": "A", "to": "A", "in which": "the guest moves 2.32 Å", "top, eV": 1.33}]}, "run_times": ["r²SCAN relaxation of the perfect supercell, in our DFT code (128 atoms): 133 s on 16 vCPUs (AMD EPYC).", "r²SCAN single points at the full cutoff, on the fine mesh with a search for lower electronic states, and on the coarse mesh, in our DFT code (128 atoms): 768 s on 32 vCPUs (AMD EPYC).", "single points in PBEsol, RPBE, optB86b-vdW, in our DFT code (128 atoms): 260 s on 8 vCPUs (AMD EPYC).", "relaxations of a reference crystal or molecule in each functional, in our DFT code, 8 runs (2 to 8 atoms): 5 to 22 s each on 8 vCPUs (AMD EPYC).", "a search for forms and paths with the learned potential PET-OMat-S 1.0, which only proposes structures (129 atoms): 457 s on 8 vCPUs (AMD EPYC).", "a stretch of the search for the lowest path, which is many r²SCAN relaxations and elastic bands, in our DFT code (129 atoms): 157 s on one H100.", "r²SCAN single points at the full cutoff, on the fine mesh with a search for lower electronic states, and on the coarse mesh, in our DFT code, 2 runs (129 atoms): 52 to 57 s each on one H100.", "single points in PBEsol, RPBE, optB86b-vdW, in our DFT code (129 atoms): 71 s on one H100."]}